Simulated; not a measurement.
{"property": "cleavage with guests", "host": "Ru", "host_structure": "hcp", "plane": "(0 0 0 1)", "guest": "Al on Ru sites", "coverage": "3.95 per nm², which is 1 in 4 of the plane's own cells", "series": ["The cleavage of hcp Ru on (0 0 0 1), with guests on Ru sites, 1 in 4 cells", "The cleavage of hcp Ru on (0 0 0 1), with Al on Ru sites"], "definition": "The guests lie in an ordered sheet at the cut. The work of separation is the energy to part the crystal at a cut, per unit area, and so is the sum of the two new faces' energies. The rigid one moves the two sides apart with no atom relaxed, and the traction is its slope with the opening. The relaxed work's change for each guest is the guest's energy on the new face less that in the crystal, which is the segregation energy in Rice and Wang's theory of embrittlement. A negative one weakens the crystal. The number of guests is fixed, as in a fast fracture, and every cell is neutral. The relaxed work takes them from their lowest form in the crystal to their lowest on a face, and the rigid one parts the crystal as it has relaxed around them. The rigid values are those of one cut. The cut one layer further along, or one that leaves the guests on the other half, can be weaker. Other defects of the same atoms in the crystal, such as an interstitial guest beside a vacancy, weren't searched, and may be lower. The z axis is the plane's normal, so a slab's upper face is (0 0 0 1).", "method": "r²SCAN in VASP 6.6.1 (a patched build), on 32 sites that are 17.0 Å thick, in a cell of 5.41 × 5.41 Å at 60°, with about 12.5 Å of vacuum once they're apart. The learned potential PET-MAD ranked the plane's cuts, of which r²SCAN's lowest was taken, and searched the clean faces for a reconstruction in this cell. It then relaxed the guest from the faces' outermost Ru sites, and from each sort of Ru site in the crystal, in 22 relaxations. r²SCAN relaxed the lowest forms, and every value and structure here is DFT's. In the crystal the plane's lattice and the cell's lean were held, and its height relaxed on the coarser mesh, so the traction at no opening isn't quite zero. The guest was given no moment of its own in its relaxations. In the guest's relaxations, the host's own atoms were given moments only on a face whose clean form has some. Proposed forms in which a layer peels off, or a whole dense plane of a clean face slides onto other sites, were left out, since in a metastable crystal they begin another phase. The slab's middle, with 8 of its atoms, was held as in the crystal. The rest was relaxed on 25 k-points, and the energy is on 75 k-points, with Methfessel–Paxton smearing of 0.16 eV and, where its faces differ, a dipole correction. A relaxation had that only if the slab has a gap and its two vacuum levels differ by over 1 eV. The closed cell has the same points in the plane, and its cut was opened by lengthening its third vector, with fewer points along that as it opens, which can move the curve's tail by up to 3% of the work. All values are from plane waves to 600 eV and the PAW datasets Ru_sv_GW and Al. Stresses were corrected for the basis's Pulay stress. Moments, parallel on each face, were tried on any d elements among the atoms that lose bonds. A magnetic state is given if it's over 4 meV lower, so where moments are just setting in, a traction can be too high by a few per cent of the peak. PBEsol, RPBE and r²SCAN+rVV10 repeated the key energies, and the traction at r²SCAN's peak, as single points on its structures, strained to their own lattices, but for r²SCAN+rVV10, which is on r²SCAN's. The other functionals had the starting moments of r²SCAN's magnetic states, and tried no others. Bader's charges are from critic2. Neighbours are listed out to 3.22 Å, or to 1.22 times the nearest one's distance if that is more, and gaps are those on the k-mesh. There is no spin–orbit coupling, zero-point motion or temperature.", "known_errors": "On the cases calculated so far, the main method missed its check against published measurements, most of them taken from abstracts or at second hand: against solutes' measured enthalpies of segregation to elements' surfaces, the sign was right in 63 of 69. The size was off by 85% (0.33 eV) at the median of 30, and typically 1.7 times the measured one, and the order was right in 87% of the pairs whose measurements differ by over 30%. In a few tests, a finer k-mesh, a thicker slab or single points in a second code, our DFT code, moved a guest's change in the relaxed work by about 0.01 eV, or under 1% of its cell's work. A harder search of 9 random cases moved none by over 0.01 eV. Those forms are included, but a face, or a guest on a site, may have a lower one too. The changes in the rigid work and the traction depend far more on the guest's form, and on how it lies to the cut: with N in AlN, two equally low forms give the first as 0.0 and −1.0 eV. ", "doubts": ["Some of these results are doubtful; see the notes after them."], "change_in_the_relaxed_work_eV_per_guest": {"r2SCAN": -0.86, "PBEsol": -0.96, "RPBE": -0.77, "r2SCAN+rVV10": -0.94}, "agreement_on_that_change": "The methods agree on the sign. They span 0.19 eV, or 22% of their mean size.", "change_in_the_relaxed_work_percent": {"r2SCAN": -9.5, "PBEsol": -10.0, "RPBE": -9.8, "r2SCAN+rVV10": -9.1}, "change_in_the_rigid_work_eV_per_guest": {"r2SCAN": -0.93, "PBEsol": -0.99, "RPBE": -0.82, "r2SCAN+rVV10": -1.03}, "change_in_the_peak_traction_percent": {"r2SCAN": -8.6, "PBEsol": -9.1, "RPBE": -8.7, "r2SCAN+rVV10": -8.7}, "agreement_on_the_traction's_change": "The methods agree on the sign. They span 0.5 percentage points, or 6% of their mean size.", "relaxed_work_of_separation_J_per_m2": {"with_guests": {"r2SCAN": 5.19, "PBEsol": 5.51, "RPBE": 4.39, "r2SCAN+rVV10": 5.93}, "clean": {"r2SCAN": 5.74, "PBEsol": 6.12, "RPBE": 4.87, "r2SCAN+rVV10": 6.53}}, "peak_traction_GPa": {"with_guests": {"r2SCAN": 36.2, "PBEsol": 38.3, "RPBE": 31.9, "r2SCAN+rVV10": 38.3}, "clean": {"r2SCAN": 39.6, "PBEsol": 42.1, "RPBE": 34.9, "r2SCAN+rVV10": 42.0}}, "cut": {"bonds_broken_in_the_cell": "12 Ru–Ru of 2.64 Å", "outermost_atoms": "4 Ru on both faces", "gap_between_its_atomic_planes_ang": 2.13}, "perfect_crystal_r2SCAN": {"space_group": "P6_3/mmc (194)", "conventional_cell_to_which_the_indices_refer": {"a_ang": 2.704, "c_ang": 4.26, "gamma": 120.0}, "atoms": [{"element": "Ru", "neighbours_ang": "6 Ru at 2.641, 6 Ru at 2.704", "bader_charge_e": 0.0}]}, "guest_in_the_crystal_r2SCAN": {"distance_from_the_cut's_middle_ang": 1.08, "neighbours_ang": "6 Ru at 2.670, 6 Ru at 2.704", "bader_charge_e": 2.05, "expansion_along_the_normal_on_the_coarser_mesh_ang": -0.02, "that_on_the_finer_mesh_estimated_from_its_remaining_stress_ang": 0.04, "starts_on_the_coarser_mesh": [{"start": "one of the search's", "ended": "as the one given"}], "structure": {"cell_ang": [[5.408, 0.0, 0.0], [2.704, 4.684, 0.0], [0.0, 0.0, 17.023]], "atoms_ang": ["Ru -1.352 -0.785 1.099", "Ru -1.352 0.781 3.185", "Ru -1.352 -0.777 5.327", "Ru -1.352 0.781 7.448", "Ru -1.352 -0.777 9.569", "Ru -1.352 0.781 11.711", "Ru -1.352 -0.785 13.797", "Ru 0.004 1.563 1.099", "Ru -0.010 3.128 3.210", "Ru -0.003 1.560 5.327", "Ru -0.002 3.124 7.448", "Ru -0.003 1.560 9.569", "Ru -0.010 3.128 11.686", "Ru 0.004 1.563 13.797", "Ru -0.020 3.134 15.959", "Ru 1.352 -0.781 1.046", "Ru 1.352 0.770 3.210", "Ru 1.352 -0.781 5.313", "Ru 1.352 0.778 7.448", "Ru 1.352 -0.781 9.582", "Ru 1.352 0.770 11.686", "Ru 1.352 -0.781 13.849", "Ru 1.352 0.758 15.959", "Ru 2.700 1.563 1.099", "Ru 2.714 3.128 3.210", "Ru 2.707 1.560 5.327", "Ru 2.707 3.124 7.448", "Ru 2.707 1.560 9.569", "Ru 2.714 3.128 11.686", "Ru 2.700 1.563 13.797", "Ru 2.724 3.134 15.959", "Al -1.352 0.781 15.959"]}}, "guest_on_a_face_r2SCAN": {"face": "upper", "height_over_the_host's_outermost_atom_ang": 0.16, "neighbours_ang": "6 Ru at 2.709, 3 Ru at 2.726", "bader_charge_e": 1.59, "work_function_eV": {"upper_face": 4.85, "lower_face": 4.99}, "starts_on_the_coarser_mesh": [{"start": "one of the search's", "ended": "as the one given"}], "structure": {"cell_ang": [[5.408, 0.0, 0.0], [2.704, 4.684, 0.0], [0.0, 0.0, 27.4]], "atoms_ang": ["Ru -1.351 -0.783 6.337", "Ru -1.351 0.781 8.389", "Ru -1.351 -0.782 10.514", "Ru -1.351 0.781 12.641", "Ru -1.351 -0.781 14.771", "Ru -1.351 0.781 16.899", "Ru -1.351 -0.768 18.997", "Ru 0.003 1.562 6.337", "Ru 0.000 3.123 8.377", "Ru 0.002 1.562 10.514", "Ru 0.001 3.122 12.641", "Ru 0.001 1.561 14.771", "Ru -0.007 3.127 16.884", "Ru -0.010 1.555 18.997", "Ru 0.004 3.121 21.081", "Ru 1.353 -0.781 6.345", "Ru 1.353 0.779 8.377", "Ru 1.353 -0.781 10.521", "Ru 1.353 0.781 12.641", "Ru 1.353 -0.781 14.771", "Ru 1.353 0.772 16.884", "Ru 1.353 -0.781 19.048", "Ru 1.353 0.784 21.081", "Ru 2.703 1.562 6.337", "Ru 2.706 3.123 8.377", "Ru 2.704 1.562 10.514", "Ru 2.705 3.122 12.641", "Ru 2.705 1.561 14.771", "Ru 2.713 3.127 16.884", "Ru 2.716 1.555 18.997", "Ru 2.702 3.121 21.081", "Al -1.351 0.781 21.241"]}}, "clean_slab_r2SCAN": {"work_function_eV": 4.99, "largest_move_from_the_crystal's_sites_ang": 0.09}, "rigid_opening_with_guests_r2SCAN": {"columns": ["opening_ang", "energy_J_per_m2", "traction_GPa", "largest_moment_muB"], "rows": ["0 | 0.0 | -0.64 | –", "0.25 | 0.444 | 30.2 | –", "0.45 | 1.12 | 35.9 | 0.28", "0.53 | 1.407 | 36.2 | 0.33", "0.65 | 1.836 | 35.5 | 0.38", "0.9 | 2.672 | 31.0 | 0.42", "1.4 | 3.915 | 19.1 | 0.48", "2.2 | 4.876 | 6.8 | 0.55", "apart | 5.325 | – | 0.52"]}, "rigid_opening_clean_r2SCAN": {"columns": ["opening_ang", "energy_J_per_m2", "traction_GPa"], "rows": ["0 | 0.0 | 0.15", "0.25 | 0.514 | 33.9", "0.45 | 1.261 | 39.5", "0.5 | 1.456 | 39.6", "0.65 | 2.04 | 38.6", "0.9 | 2.95 | 34.0", "1.4 | 4.334 | 21.6", "2.2 | 5.421 | 7.57", "apart | 5.916 | –"]}, "notes_on_the_results": {"doubts": ["From either of two starts, a single point for PBEsol's value kept under half the moments of the state that it repeats, so it may be another magnetic state's.", "From either of two starts, a single point for RPBE's value kept under half the moments of the state that it repeats, so it may be another magnetic state's.", "r²SCAN gave the host's atoms at the faces moments of up to 0.52 μB, though the crystal isn't a magnet. It tends to overstate metals' magnetism."]}, "run_times": ["r²SCAN relaxation of the crystal, in VASP (2 atoms): 491 s on 16 vCPUs (AMD EPYC).", "a search of cuts and their faces on the learned potential PET-MAD (8 atoms): 147 s on 16 vCPUs (AMD EPYC).", "r²SCAN relaxation of a slab, in VASP (8 atoms): 353 s on 16 vCPUs (AMD EPYC).", "r²SCAN trial of moments, in VASP (8 atoms): 485 s on 16 vCPUs (AMD EPYC).", "r²SCAN relaxation of a slab, from a shake, in VASP (8 atoms): 817 s on 16 vCPUs (AMD EPYC).", "a search of faces in a wider cell on the learned potential PET-MAD (32 atoms): 318 s on 16 vCPUs (AMD EPYC).", "r²SCAN relaxation of a slab, in VASP, 2 runs (32 atoms): 569 to 1,152 s each on 32 vCPUs (AMD EPYC, Intel Xeon).", "r²SCAN trial of moments, in VASP (32 atoms): 3,075 s on 32 vCPUs (AMD EPYC).", "r²SCAN relaxation of a slab, from a shake, in VASP (32 atoms): 7,187 s on 32 vCPUs (AMD EPYC).", "a search of a guest's sites on the learned potential PET-MAD (32 atoms): 114 s on 16 vCPUs (AMD EPYC).", "r²SCAN single point of the closed cell, in VASP, 3 runs (32 atoms): 388 to 937 s each on 32 vCPUs (AMD EPYC, Intel Xeon).", "r²SCAN single point of a slab, in VASP, 4 runs (32 atoms): 1,122 to 2,754 s each on 32 vCPUs (AMD EPYC).", "r²SCAN single point of a partly opened cut, in VASP, 14 runs (32 atoms): 675 to 4,542 s each on 32 vCPUs (AMD EPYC, Intel Xeon).", "PBEsol relaxation of the crystal, in VASP (2 atoms): 73 s on 16 vCPUs (AMD EPYC).", "PBEsol single point of the closed cell, in VASP, 2 runs (32 atoms): 603 to 651 s each on 32 vCPUs (AMD EPYC, Intel Xeon).", "PBEsol single point of a slab, in VASP, 5 runs (32 atoms): 513 to 3,042 s each on 32 vCPUs (AMD EPYC).", "PBEsol single point of a partly opened cut, in VASP, 3 runs (32 atoms): 635 to 1,593 s each on 32 vCPUs (AMD EPYC).", "RPBE relaxation of the crystal, in VASP (2 atoms): 80 s on 16 vCPUs (AMD EPYC).", "RPBE single point of the closed cell, in VASP, 2 runs (32 atoms): 427 to 591 s each on 32 vCPUs (AMD EPYC).", "RPBE single point of a slab, in VASP, 5 runs (32 atoms): 513 to 2,480 s each on 32 vCPUs (AMD EPYC).", "RPBE single point of a partly opened cut, in VASP, 3 runs (32 atoms): 788 to 1,990 s each on 32 vCPUs (AMD EPYC).", "r²SCAN+rVV10 single point of the closed cell, in VASP, 2 runs (32 atoms): 766 to 938 s each on 32 vCPUs (AMD EPYC).", "r²SCAN+rVV10 single point of a slab, in VASP, 4 runs (32 atoms): 769 to 3,422 s each on 32 vCPUs (AMD EPYC).", "r²SCAN+rVV10 single point of a partly opened cut, in VASP, 2 runs (32 atoms): 1,291 to 3,146 s each on 32 vCPUs (AMD EPYC, Intel Xeon).", "r²SCAN relaxation of the crystal with its guest, in VASP (32 atoms): 1,124 s on 32 vCPUs (AMD EPYC)."]}